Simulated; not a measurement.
{"material": "P6₃/mmc Ru(0001) on P-3m1 GeSb₄Te₇(0001)", "family": "metals on semiconductors and insulators", "design": {"substrate": "GeSb4Te7", "film": "Ru", "fit": 1}, "method": "Our DFT code. r²SCAN+rVV10 with PAW at 480 eV and a dipole correction, on two stoichiometric slabs that meet at one interface, in vacuum. A metal's slab is about 12 Å thick, and another's about 18 to 22 Å, or less in the densest crystals. The learned potential PET-MAD, with D3, thins the strained film, relaxes each slab's far face, and searches the placings of a few stored endings. It moves a magnetic metal, and some other magnets, only as a whole, and those thin as a usual metal does. For up to three pairs of endings, DFT then relaxes up to 6 Å on each side of the interface, with the rest of the film rigid, and the same atoms of each slab alone. The values are those of the pair with the highest work of separation less the cost of its two cuts, which is the potential's less what the bare slabs gain in DFT. Band edges are the unstrained bulk crystals' in HSE06, plus spin–orbit shifts from r²SCAN in VASP where an element is as heavy as Cu (in a magnet, only with Se, Br, Te or I). They are lined up by the atoms' potentials in each slab's middle, and followed to the interface along any field there. Where a metal's carriers enter r²SCAN's own bands, they are read just behind the relaxed atoms. The crystals were relaxed once beforehand in VASP's r²SCAN+rVV10, and PET-MAD ranked their faces.", "check_against_measurements": {"summary": "The barriers were compared with published measurements on 249 pairs, whatever face was measured and with a pair's two barriers related by its measured gap, and were 0.45 eV off for electrons and 0.53 for holes (root mean square), with the largest misses on wide gaps. Their differences between two substrates under one metal beat predicting none, though for electrons only narrowly without the gaps of over 5 eV, but those between two metals on one substrate didn't: they were 0.44 eV off against 0.38, though 70% of those measured at 0.2 eV or more had the right sign. The works were compared with those of 62 pairs, mostly from liquid drops on ceramics or glass and then raised by 28% (the median by which the solid metals' calculated surface energies exceed their liquids' measured surface tensions), and were 0.76 J/m² too high on average, most of all on nitrides, SiC and diamond, and their differences were worse than predicting none (1.04 against 0.54 J/m²). The dipole is unchecked. Where two metals' barriers were calculated to differ by 0.65 eV or more, the measured difference was typically a third of that, so a ranking of metals is the calculation's, and may not hold in real contacts. The 25 electron barriers that were calculated at 0.6 eV or less, with 1.5 eV or more for holes, were 0.5 eV too low on average. About a fifth of the library was added after this comparison: most of its magnets, ordered alloys and semimetals, every crystal of over 24 atoms, and those with Pr, Nd or a noble gas. Eleven electron barriers with those metals, seven of them Cr's, were then 0.77 eV off, or 0.43 without Cr on BN, which was 2.2 eV too low. Three more were stopped unfinished.", "properties": {"electron barrier": {"bar": "missed, with an error in a change of substrate of 0.63 eV, against a bar of 0.40 and 1.31 for predicting no change", "least_change_taken_as_resolved": "0.65 eV"}, "hole barrier": {"bar": "missed, with an error in a change of substrate of 0.80 eV, against a bar of 0.40 and 1.71 for predicting no change", "least_change_taken_as_resolved": "0.8 eV"}}, "failed": {"a barrier's change between two metals on one substrate": "an error of 0.44 eV, against a bar of 0.40 and 0.38 for predicting no change", "work of separation": "an error in a change of 1.04 J/m², against a bar of 0.45 and 0.54 for predicting no change"}}, "known_limit": "Against measurements of liquid metals on crystals with a gap, this method's works of separation did worse than predicting no change. They are those of ideal, clean faces, and can be many times the measured ones, above all on diamond, SiC and nitrides.", "no_result": "The band edges of bulk GeSb₄Te₇ couldn't be calculated, so no DFT was run on the interface. The electrons did not reach self-consistency.", "run_times": ["structure search with the learned potential PET-MAD and D3 (78 atoms): 215 s on 16 vCPUs (AMD EPYC).", "r²SCAN+rVV10 potentials and edges of a bulk crystal in our DFT code (12 atoms): 17 s on 16 vCPUs (AMD EPYC).", "HSE06 band edges of a bulk crystal in our DFT code (12 atoms): 36 s on 16 vCPUs (AMD EPYC).", "a step, with no result: 393 s on 16 vCPUs (AMD EPYC)."]}